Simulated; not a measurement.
{"formula": "Fr2NaInBr6", "space_group": "Fm-3m", "property": "effective masses", "method": {"name": "r²SCAN+rVV10 without spin–orbit coupling or phonons, as the bare bands' conductivity masses, averaged over each edge's carriers at 300 K", "program": "The DFT code and BoltzTraP2 26.3.1", "known_error": "In our tests against HSE06 with spin–orbit coupling, r²SCAN's mean masses were 8% off for the electrons of 12 semiconductors and 13% off for the holes of nine, which were mostly too light."}, "notes": ["The distance to the next band is the least at one k-point, among the states within 0.1 eV of the edge.", "Spin–orbit coupling on its heavy atoms can change the masses markedly.", "Spin–orbit coupling splits a degenerate valence top, and in our tests on nine cubic crystals made the holes' density-of-states mass 1.8 times lighter.", "The remaining notes are on the crystal's structure and ground state.", "Nearly all the compounds of Fr from which the hull is built are copies of like elements' compounds, so a missing competing phase is likelier than usual.", "The gap of a halide in r²SCAN+rVV10 is typically 25 to 35% too narrow, by our tests.", "With spin–orbit coupling a gap in r²SCAN+rVV10 is usually too narrow, so it needn't be nearer the real one than the gap without."], "values": {"electron_mass_mₑ": 0.36, "electron_density_of_states_mass_mₑ": 0.35, "effective_density_of_conduction_states_at_300_K_per_cm3": 5.2e+18, "conduction_bottom_at": "Γ", "distance_to_the_next_conduction_band_eV": 2.94, "hole_mass_mₑ": 1.9, "hole_density_of_states_mass_mₑ": 7.2, "effective_density_of_valence_states_at_300_K_per_cm3": 4.8e+20, "valence_top_at": "Γ", "distance_to_the_next_valence_band_eV": 0.0}, "structure": {"cell": {"a": 11.105}, "sites": [["Fr", "8c", 0.25, 0.25, 0.25], ["Na", "4a", 0, 0, 0], ["In", "4b", 0.5, 0.5, 0.5], ["Br", "24e", 0.2588, 0, 0]], "relaxed_in": "r²SCAN+rVV10", "starting_structure": "a guess, made by putting other elements into another crystal's structure, with its cell estimated from like compounds, by learned potentials and a fit to DFT's volumes"}, "ground_state": {"method": "r²SCAN+rVV10", "program": "dft", "energy_above_hull_meV_per_atom": 0, "magnetic_order": "none"}, "notes_on_the_results": {"notes": ["Three bands meet at the valence top, to within 5 meV."]}, "run_times": {"this_property": ["r²SCAN+rVV10 single point with band energies, 2 runs (10 atoms, 3×3×3 k-mesh): 30 s (bands at 18 k-points) and 31 s (bands at 16 k-points) on 4 vCPUs (Intel Xeon).", "r²SCAN+rVV10 single point with band energies, 4 runs (10 atoms, 3×3×3 k-mesh): from 17 s (bands at 84 k-points) to 60 s (bands at 320 k-points) on 16 vCPUs (Intel Xeon), summing to 2.2 min.", "BoltzTraP2, band interpolation and Boltzmann transport (10 atoms, 7 bands, 279 irreducible k-points): 8 s on 4 vCPUs (AMD EPYC).", "Together these used 41 vCPU-minutes."]}}